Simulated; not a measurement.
{"property": "segregation of a dopant, solute or vacancy to a planar fault", "host": "Ag", "host_structure": "fcc", "fault": "top of the slip by 1/6[1 1 -2] on (1 1 1)", "guest": "W on a site of Ag", "series": ["Guests on sites of Ag at the top of the slip by 1/6[1 1 -2] on (1 1 1) in fcc Ag"], "definition": "A segregation energy is that of the cell with the guest at a site, less that with it at the reference, 10.7 Å from the fault's middle. A negative one means that the fault binds the guest. The crystal has slipped by 0.52 of the vector, where its energy is highest, so a negative one lowers the barrier to slip.", "method": "r²SCAN, with plane waves and PAW, in a fixed periodic cell of 108 sites, in which the faults lie 21 Å apart and the guest 10.1 Å from its images. The learned potential PET-MAD, which knows no charge, relaxed 15 starts, with the guest or its neighbours pushed off each site. r²SCAN relaxed every atom, from each ideal site, keeping each start's symmetry, with each atomic plane's centre held sideways. The plane waves faded out smoothly about a cutoff of 420 eV, with Gaussian smearing of 0.2 eV, and energies are taken to zero width. It was relaxed on 4×4×1 k-points, and its energy is on 6×6×2. The DFT code's search for lower electronic states ran on each final structure, on the coarser mesh, and included magnetic ones. PBEsol and RPBE repeated the main sites as single points on r²SCAN's structures, at 330 and 330 eV. The structures were scaled by 0.988 for PBEsol and 1.026 for RPBE, which brings the pure host to that functional's own volume. There is no spin–orbit coupling, and no vibration or temperature. Neighbours are listed out to 3.54 Å, or to 1.22 times the nearest one's distance if that is more.", "known_errors": "These segregation energies haven't been checked against measurements. Wider or longer cells, or denser k-meshes, moved the energies of ten substitutional solutes in nonmagnetic elemental metals by 0.005 eV (5%) on average, and at most by 0.02. Larger cells weren't tried in compounds. A search with three times the starts and no symmetry changed one of 13 cases drawn at random, none of them an interstitial, by over 0.01 eV. That was Ni in TiN, by 0.06, which can leave its site in several directions. A metal's expansion is an estimate, corrected by the finer mesh's stress and a guessed stiffness, and can differ by 0.05 Å from its relaxed structure's.", "doubts": ["Some of these results are doubtful; see the notes after them."], "segregation_energy_on_the_site_nearest_the_fault's_middle_eV": {"r2SCAN": 0.061, "PBEsol": 0.12, "RPBE": 0.072}, "agreement": "The methods agree on the sign. They span 0.059, or 70% of their mean size.", "lowest_site_near_the_fault": {"height_ang": -5.96, "segregation_energy_eV": {"r2SCAN": 0.003, "PBEsol": 0.007, "RPBE": 0.001}}, "sites": [{"height_ang": -1.22, "segregation_energy_eV": {"r2SCAN": 0.061, "PBEsol": 0.12, "RPBE": 0.072}, "r2SCAN": {"without_the_guest": {"neighbours_ang": "2 Ag at 2.839, 9 Ag at 2.904, 1 Ag at 3.479, 1 Ag at 3.527", "bader_charge_e": 0.0}, "neighbours_ang": "2 Ag at 2.828, 4 Ag at 2.889, 2 Ag at 2.897, 3 Ag at 2.903, 1 Ag at 3.453, 1 Ag at 3.484", "move_off_the_site_ang": 0.02, "bader_charge_e": 0.58, "moment_muB": 2.26, "segregation_on_the_coarser_mesh_eV": 0.046}}, {"height_ang": -3.59, "segregation_energy_eV": {"r2SCAN": 0.011, "PBEsol": 0.026, "RPBE": 0.008}, "r2SCAN": {"without_the_guest": {"neighbours_ang": "12 Ag at 2.903", "bader_charge_e": 0.0}, "neighbours_ang": "12 Ag at 2.889", "move_off_the_site_ang": 0.0, "bader_charge_e": 0.6, "moment_muB": 2.13, "segregation_on_the_coarser_mesh_eV": 0.012}}, {"height_ang": -5.96, "segregation_energy_eV": {"r2SCAN": 0.003, "PBEsol": 0.007, "RPBE": 0.001}, "r2SCAN": {"without_the_guest": {"neighbours_ang": "12 Ag at 2.903", "bader_charge_e": 0.0}, "neighbours_ang": "12 Ag at 2.889", "move_off_the_site_ang": 0.0, "bader_charge_e": 0.59, "moment_muB": 2.1, "segregation_on_the_coarser_mesh_eV": 0.01}}, {"height_ang": -8.33, "segregation_energy_eV": {"r2SCAN": 0.003}, "r2SCAN": {"without_the_guest": {"neighbours_ang": "12 Ag at 2.903", "bader_charge_e": 0.0}, "neighbours_ang": "12 Ag at 2.889", "move_off_the_site_ang": 0.0, "bader_charge_e": 0.6, "moment_muB": 2.1, "segregation_on_the_coarser_mesh_eV": 0.004}}, {"height_ang": -10.7, "role": "the reference", "stands_at_eV": 0.0, "r2SCAN": {"without_the_guest": {"neighbours_ang": "12 Ag at 2.903", "bader_charge_e": 0.0}, "neighbours_ang": "12 Ag at 2.889", "move_off_the_site_ang": 0.0, "bader_charge_e": 0.59, "moment_muB": 2.1}}], "change_in_the_fault's_energy_for_each_percent_of_those_sites_mJ_per_m2": {"about": "It's an estimate for dilute guests spread at random, with no segregation. One part sums the energies on the 6 atomic planes of Ag nearest the fault, and is uncertain by about 0.7, from the reference alone. The other is from the fault's own stress, as each per cent changes the lattice by −0.011%, taken as alike along all axes.", "r2SCAN": 3.2, "its_parts": {"from_the_sites": 3.3, "from_the_lattice": -0.1}}, "relaxation_volume_at_the_reference_from_the_cell's_pressure_r2SCAN_ang3": -0.6, "clean_fault_r2SCAN": {"energy_mJ_per_m2": 103, "expansion_along_the_normal_ang": 0.07, "volume_for_each_site_ang3": 17.36}, "perfect_crystal_r2SCAN": {"space_group": "Fm-3m (225)", "unstrained_cell_to_which_the_indices_refer": {"a_ang": 4.105, "b_ang": 4.105, "c_ang": 4.105, "alpha": 90.0, "beta": 90.0, "gamma": 90.0}, "bulk_modulus_at_fixed_shape_and_sites_GPa": 103}, "structures_r2SCAN": {"about": "The atoms are those nearest the guest, in Å from it, with z along the fault's normal.", "cell_ang": [[8.708, -5.028, 0.0], [0.0, 10.055, 0.0], [0.755, 0.436, 21.407]], "at_a_height_of_-1.22_ang": ["W 0.000 0.000 0.000", "Ag 0.747 -1.251 2.424", "Ag -0.709 1.273 2.424", "Ag 1.437 2.506 -0.021", "Ag 2.889 -0.008 -0.021", "Ag 1.440 -2.505 -0.015", "Ag -1.449 2.499 -0.015", "Ag -1.450 -2.508 -0.019", "Ag -2.897 -0.002 -0.019", "Ag 1.439 -0.837 -2.378", "Ag -0.005 1.665 -2.378", "Ag -1.448 -0.836 -2.375", "Ag -2.140 -1.236 2.411", "Ag 2.183 1.260 2.405", "Ag 2.904 1.676 -2.394", "Ag -0.005 -3.362 -2.393", "Ag -2.914 1.676 -2.393", "Ag -0.698 -3.758 2.425", "Ag -3.604 1.275 2.425", "Ag 3.655 -1.246 2.427", "Ag 0.748 3.789 2.427", "Ag -0.701 -0.405 4.796", "Ag 2.207 -3.763 2.421", "Ag -2.155 3.793 2.421", "Ag 4.343 2.508 -0.017", "Ag -0.007 5.027 -0.016", "Ag 4.350 -2.520 -0.016", "Ag 2.897 -3.355 -2.387", "Ag -1.457 4.186 -2.387", "Ag 1.446 0.835 -4.758"], "at_the_reference": ["W 0.000 0.000 0.000", "Ag 1.444 -2.501 0.000", "Ag -1.444 2.501 0.000", "Ag 1.444 0.834 2.360", "Ag 1.445 2.501 0.000", "Ag 2.889 0.000 0.000", "Ag -1.444 -0.834 -2.360", "Ag 0.000 -1.668 2.358", "Ag 1.445 -0.834 -2.358", "Ag -1.445 -2.501 0.000", "Ag -1.445 0.834 2.358", "Ag 0.000 1.668 -2.358", "Ag -2.889 0.000 0.000", "Ag 2.911 1.681 -2.377", "Ag -2.911 -1.681 2.377", "Ag 0.000 -3.362 -2.376", "Ag 2.911 -1.681 2.376", "Ag -2.911 1.681 -2.376", "Ag 0.000 3.362 2.376", "Ag 2.901 3.353 2.368", "Ag -4.354 -0.836 -2.368", "Ag 4.354 0.836 2.368", "Ag -2.901 -3.353 -2.368", "Ag 1.451 -0.839 4.738", "Ag 0.001 -1.676 -4.738", "Ag -0.001 1.676 4.738", "Ag -1.451 0.839 -4.738", "Ag 1.451 0.838 -4.740", "Ag -1.451 -0.838 4.740", "Ag 1.453 -4.189 2.369"]}, "notes_on_the_results": {"doubts": ["In PBEsol the largest moments at the main sites are 0, 0, 0 and 0 μB, unlike r²SCAN's, so its energies are of another magnetic state."]}, "run_times": ["r²SCAN relaxation of the perfect crystal, in the DFT code (1 atoms): 11 s on 8 vCPUs (AMD EPYC).", "r²SCAN single points of the perfect crystal, in the DFT code (9 atoms): 43 s on 8 vCPUs (AMD EPYC).", "r²SCAN relaxations and single points along a slip, in the DFT code, 2 runs (9 atoms): 97 to 761 s each on 16 vCPUs (AMD EPYC).", "a search of a guest's sites and forms on the learned potential PET-MAD (108 atoms): 41 s on 16 vCPUs (AMD EPYC).", "r²SCAN runs of the wide cell without a guest, in the DFT code, 2 runs (108 atoms): 46 to 490 s each on 16 vCPUs (AMD EPYC).", "r²SCAN relaxation and single point of a guest at one site, in the DFT code, 5 runs (108 atoms): 1,672 to 2,377 s each on 16 vCPUs (AMD EPYC).", "PBEsol search for the perfect crystal's volume, in the DFT code (1 atoms): 5 s on 8 vCPUs (AMD EPYC).", "PBEsol single points on r²SCAN's structures, in the DFT code, 4 runs (108 atoms): 428 to 752 s each on 16 vCPUs (AMD EPYC).", "RPBE search for the perfect crystal's volume, in the DFT code (1 atoms): 6 s on 8 vCPUs (AMD EPYC).", "RPBE single points on r²SCAN's structures, in the DFT code, 4 runs (108 atoms): 276 to 447 s each on 16 vCPUs (AMD EPYC)."]}